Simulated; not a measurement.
{"material": "I-42d CdSnAs₂(101) on F-43m GaN(110)", "family": "junctions of semiconductors and insulators", "design": {"substrate": "GaN F-43m", "film": "CdSnAs2", "fit": 1}, "method": "One abrupt interface between two stoichiometric slabs in vacuum, at 0 K, with the film strained to the substrate. Indices are on the axes of each space group's standard setting. Each crystal was relaxed beforehand in r²SCAN+rVV10 in VASP. The learned potential PET-MAD ranked its faces and endings, and with D3 chose the arrangement, and but for magnetic metals and some other magnets set the film's thinning and inner displacements and each slab's far face, which DFT holds as they are. r²SCAN+rVV10 in our DFT code (PAW, 480 eV, dipole correction) relaxed up to 6 Å on each side of the interface, and the same atoms of each slab alone, for up to three pairs of endings. The values are those of the pair with the highest work of separation less the cost of its two cuts, which is the potential's less what the bare slabs gain in DFT. Band edges are those of the unstrained bulk crystals in HSE06, plus any spin–orbit shift from r²SCAN in VASP, lined up by the atoms' potentials in each slab's middle, and followed to the interface along any field there.", "check_against_measurements": {"summary": "The valence offsets were compared with published measurements on 103 pairs, whatever face was measured, and the conduction offsets on 40, many of them derived from measured gaps. They were 0.91 and 0.93 eV off (root mean square). Half of the valence offsets were within 0.38 eV, but 19 missed by over 1 eV, and the worst by 3.9 eV. Sorted afterwards, those with a face that is said to be made neutral by a partly filled plane, or with a warning of a field, did no better than predicting no change, and those with a gap of over 6 eV were about 1.2 eV off. The work and the dipole are unchecked. About a fifth of the library was added after this comparison: most of its magnets, ordered alloys and semimetals, every crystal of over 24 atoms, and those with Pr, Nd or a noble gas.", "properties": {"valence offset": {"bar": "missed, with a mean error in a change of 0.92 eV, against a bar of 0.35 and 1.76 for predicting no change", "least_change_taken_as_resolved": "0.95 eV"}, "conduction offset": {"bar": "missed, with a mean error in a change of 0.70 eV, against a bar of 0.35 and 1.42 for predicting no change", "least_change_taken_as_resolved": "0.95 eV"}}}, "known_limit": "Our DFT code often warns that a k-mesh, which is shifted off Γ, lacks the crystal's symmetry. For 107 bulk crystals with that warning, the HSE06 gaps were within 0.1 eV of VASP's. Its effect on the slabs is untested.", "warnings": ["Nothing tests how far the two crystals would react in time, or whether this interface could be grown. Other faces, endings or oxygen contents can give very different values."], "caution": "Some of these results are doubtful; see the notes after them.", "substrate": {"formula": "GaN", "space_group": "F-43m", "lattice_lengths_A": [4.497, 4.497, 4.497], "face": "(110)", "cells_in_the_ending": 1, "outer_planes_before_relaxing": "GaN, GaN at 1.6 Å", "on_the_relaxed_bare_face": "each element's outermost atom lies at a depth of 0.0 Å for N and 0.2 Å for Ga", "hse06_gap_eV": 3.0, "r2scan_rvv10_gap_without_spin_orbit_coupling_eV": 2.14, "spin_orbit_coupling_included": true, "bare_ionisation_energy_eV": 6.66, "bare_electron_affinity_eV": 3.66}, "film": {"formula": "CdSnAs2", "space_group": "I-42d", "lattice_lengths_A": [6.121, 6.121, 11.989], "face": "(101)", "cells_in_the_ending": 2, "outer_planes_before_relaxing": "Cd, As at 0.7 Å, Cd at 1.4 Å, As₂ at 2.1 Å", "on_the_relaxed_bare_face": "each element's outermost atom lies at a depth of 0.0 Å for As, 0.6 Å for Cd and 2.2 Å for Sn", "note": "The lattice lengths are the unstrained crystal's, and the bare levels the strained film's.", "hse06_gap_eV": 0.19, "r2scan_rvv10_gap_without_spin_orbit_coupling_eV": 0.05, "spin_orbit_coupling_included": true, "bare_ionisation_energy_eV": 5.02, "bare_electron_affinity_eV": 4.83}, "fit": "2 cells of CdSnAs₂(101) on 6 of GaN(110), with [010] along [1-10], in 85.8 Å² and 224 atoms; the film is strained by +3.9% and +0.2% in the plane and −2.0% along its normal", "values": {"valence_offset_eV": 1.39, "conduction_offset_eV": -1.42, "work_of_separation_J_per_m2": 0.65, "shortest_distance_across_A": 2.22, "interface_dipole_eV": -0.25, "alignment": "straddling (type I), with the lower conduction edge in CdSnAs₂ and the higher valence edge in CdSnAs₂"}, "standard_errors": {}, "definitions": {"valence_offset_eV": "The film's valence edge less the substrate's.", "conduction_offset_eV": "The film's conduction edge less the substrate's.", "work_of_separation_J_per_m2": "The energy to part the interface into two relaxed slabs, with the film still strained.", "shortest_distance_across_A": "The shortest distance between an atom of the substrate and one of the film.", "interface_dipole_eV": "How far joining raises the film's levels against the substrate's, from where a common vacuum level puts them."}, "search": ["the learned potential PET-MAD, with D3's dispersion, relaxed 32 placings, and has a work of separation of 0.65 J/m² for this one", "GaN ends, before relaxing and in one cell of its face, in GaN, GaN at 1.6 Å", "CdSnAs₂(101) is made neutral by a partly filled outer plane, and ends, before relaxing and in 2 cells of its face, in Cd, As at 0.7 Å, Cd at 1.4 Å, As₂ at 2.1 Å"], "other_endings": [], "bonding": "shortest distance across 2.22 Å (Cd–N, the film's atom first); contacts within 1.17 times their covalent radii and 0.7 Å of both atoms' shortest: Cd–N 2.3 per nm² at 2.22–2.28 Å, As–Ga 2.3 per nm² at 2.37–2.69 Å", "structure": {"cell_A": [[6.359, 0.0, 0.0], [0.0, 13.49, 0.0], [0.0, 0.0, 60.48]], "symbols": "Ga N Ga N Ga N Ga N Ga N Ga N Ga N Ga N Ga N Ga N Ga N Ga N Ga N Ga N Ga N Ga N Ga N Ga N Ga N Ga N Ga N Ga N Ga N Ga N Ga N Ga N Ga N Ga N Ga N Ga N Ga N Ga N Ga N Ga N Ga N Ga N Ga N Ga N Ga N Ga N Ga N Ga N Ga N Ga N Ga N Ga N Ga N Ga N Ga N Ga N Ga N Ga N Ga N Ga N Ga N Ga N Ga N Ga N Ga N Ga N Ga N Ga N Ga N Ga N Ga N Ga N Ga N Ga N Ga N Ga N Ga N Ga N Cd As Cd As As Sn Sn As As Sn Sn As As Cd Cd As As Cd Cd As As Sn Sn As As Sn Sn As As Cd Cd As As Cd Cd As As Sn Sn As As Sn Sn As As Cd Cd As As Cd Cd As As Sn Sn As As Sn Sn As As Cd Cd As As Cd Cd As As Sn Sn As As Sn Sn As As Cd As Cd", "substrate_atoms": 144, "positions_from_the_learned_potential_A": [[1.59, 2.47, 7.6], [3.18, 3.36, 7.37], [0.0, 0.02, 8.93], [1.59, 1.12, 8.97], [1.59, 2.26, 10.58], [0.0, 3.38, 10.56], [0.0, 0.0, 12.15], [1.59, 1.12, 12.15], [1.59, 2.25, 13.74], [0.0, 3.37, 13.74], [3.18, 0.0, 15.33], [1.59, 1.12, 15.33], [1.59, 2.25, 16.92], [3.18, 3.37, 16.92], [0.0, 0.0, 18.51], [1.59, 1.12, 18.51], [1.59, 2.25, 20.09], [6.36, 3.37, 20.09], [0.0, 0.03, 21.65], [1.59, 1.15, 21.68], [1.6, 2.3, 23.3], [6.35, 3.4, 23.27], [0.03, 0.23, 24.57], [1.58, 1.16, 24.81], [1.59, 6.96, 7.6], [3.18, 7.86, 7.37], [0.0, 4.51, 8.93], [1.59, 5.61, 8.97], [1.59, 6.75, 10.58], [0.0, 7.88, 10.56], [0.0, 4.5, 12.15], [1.59, 5.62, 12.15], [1.59, 6.74, 13.74], [0.0, 7.87, 13.74], [3.18, 4.5, 15.33], [1.59, 5.62, 15.33], [1.59, 6.74, 16.92], [3.18, 7.87, 16.92], [0.0, 4.5, 18.51], [1.59, 5.62, 18.51], [1.59, 6.74, 20.09], [6.36, 7.86, 20.08], [6.36, 4.5, 21.65], [1.59, 5.62, 21.67], [1.6, 6.7, 23.29], [6.36, 7.81, 23.24], [6.35, 4.73, 24.66], [1.57, 5.64, 24.87], [1.59, 11.46, 7.6], [3.18, 12.35, 7.37], [0.0, 9.01, 8.93], [1.59, 10.11, 8.97], [1.59, 11.25, 10.58], [0.0, 12.38, 10.56], [0.0, 8.99, 12.15], [1.59, 10.12, 12.15], [1.59, 11.24, 13.74], [0.0, 12.37, 13.74], [3.18, 8.99, 15.33], [1.59, 10.12, 15.33], [1.59, 11.24, 16.92], [3.18, 12.37, 16.92], [0.0, 8.99, 18.51], [1.59, 10.12, 18.51], [1.59, 11.24, 20.09], [6.36, 12.36, 20.09], [6.36, 8.98, 21.64], [1.59, 10.11, 21.68], [1.6, 11.25, 23.28], [6.36, 12.34, 23.26], [0.06, 9.12, 24.59], [1.6, 10.09, 24.84], [4.77, 2.47, 7.6], [0.0, 3.36, 7.37], [3.18, 0.02, 8.93], [4.77, 1.12, 8.97], [4.77, 2.26, 10.58], [3.18, 3.38, 10.56], [3.18, 0.0, 12.15], [4.77, 1.12, 12.15], [4.77, 2.25, 13.74], [3.18, 3.37, 13.74], [6.36, 0.0, 15.33], [4.77, 1.12, 15.33], [4.77, 2.25, 16.92], [6.36, 3.37, 16.92], [3.18, 0.0, 18.51], [4.77, 1.12, 18.51], [4.77, 2.25, 20.09], [3.18, 3.38, 20.1], [3.18, 0.02, 21.68], [4.77, 1.14, 21.7], [4.75, 2.31, 23.3], [3.18, 3.41, 23.33], [3.12, 0.08, 24.83], [4.78, 1.11, 24.81], [4.77, 6.96, 7.6], [0.0, 7.86, 7.37], [3.18, 4.51, 8.93], [4.77, 5.61, 8.97], [4.77, 6.75, 10.58], [3.18, 7.88, 10.56], [3.18, 4.5, 12.15], [4.77, 5.62, 12.15], [4.77, 6.74, 13.74], [3.18, 7.87, 13.74], [6.36, 4.5, 15.33], [4.77, 5.62, 15.33], [4.77, 6.74, 16.92], [6.36, 7.87, 16.92], [3.18, 4.5, 18.51], [4.77, 5.62, 18.51], [4.77, 6.73, 20.1], [3.18, 7.86, 20.08], [3.18, 4.5, 21.7], [4.77, 5.62, 21.69], [4.75, 6.71, 23.33], [3.18, 7.83, 23.25], [3.14, 4.63, 24.9], [4.75, 5.61, 24.93], [4.77, 11.46, 7.6], [0.0, 12.35, 7.37], [3.18, 9.01, 8.93], [4.77, 10.11, 8.97], [4.77, 11.25, 10.58], [3.18, 12.38, 10.56], [3.18, 8.99, 12.15], [4.77, 10.12, 12.15], [4.77, 11.24, 13.74], [3.18, 12.37, 13.74], [6.36, 8.99, 15.33], [4.77, 10.12, 15.33], [4.77, 11.24, 16.92], [6.36, 12.37, 16.92], [3.18, 8.99, 18.51], [4.77, 10.12, 18.51], [4.76, 11.25, 20.09], [3.18, 12.37, 20.1], [3.18, 8.98, 21.64], [4.77, 10.11, 21.68], [4.76, 11.26, 23.25], [3.18, 12.36, 23.27], [3.15, 9.14, 24.6], [4.79, 10.01, 24.79], [1.71, 7.82, 52.55], [6.16, 6.29, 53.11], [1.25, 4.52, 51.77], [6.34, 2.2, 51.7], [3.54, 9.31, 51.58], [1.41, 0.44, 50.45], [4.96, 7.15, 50.96], [3.38, 5.1, 50.29], [0.17, 11.68, 50.57], [4.87, 3.03, 49.67], [1.79, 9.81, 49.63], [3.43, 0.93, 48.91], [0.2, 7.78, 48.93], [5.06, 12.32, 48.39], [1.74, 5.72, 48.28], [0.11, 3.69, 47.66], [3.33, 10.45, 47.61], [1.75, 1.69, 46.97], [4.93, 8.43, 46.97], [0.17, 13.14, 46.29], [3.35, 6.39, 46.29], [1.74, 11.1, 45.63], [4.92, 4.36, 45.63], [3.4, 2.31, 44.97], [0.22, 9.05, 44.97], [4.92, 0.26, 44.3], [1.74, 7.01, 44.3], [3.35, 11.72, 43.65], [0.17, 4.97, 43.65], [4.93, 9.67, 42.97], [1.75, 2.93, 42.97], [0.12, 0.91, 42.3], [3.3, 7.66, 42.3], [1.75, 12.39, 41.63], [4.93, 5.65, 41.63], [0.17, 10.35, 40.95], [3.35, 3.6, 40.95], [1.74, 8.31, 40.29], [4.92, 1.57, 40.29], [3.4, 13.01, 39.63], [0.22, 6.26, 39.63], [4.92, 10.96, 38.96], [1.74, 4.22, 38.96], [3.35, 8.93, 38.31], [0.17, 2.18, 38.31], [4.93, 6.88, 37.62], [1.75, 0.14, 37.62], [0.12, 11.61, 36.96], [3.3, 4.87, 36.96], [1.75, 9.6, 36.29], [4.93, 2.86, 36.29], [0.17, 7.56, 35.61], [3.35, 0.81, 35.61], [1.74, 5.52, 34.95], [4.92, 12.27, 34.95], [3.4, 10.22, 34.29], [0.22, 3.48, 34.29], [4.92, 8.17, 33.62], [1.74, 1.43, 33.62], [3.35, 6.14, 32.97], [0.17, 12.88, 32.97], [4.93, 4.09, 32.28], [1.75, 10.84, 32.28], [0.19, 8.76, 31.7], [3.28, 2.15, 31.56], [1.88, 6.85, 30.8], [4.95, 0.18, 30.95], [0.22, 4.81, 30.2], [3.46, 11.52, 30.49], [1.77, 2.76, 29.44], [4.95, 9.43, 29.77], [3.32, 7.68, 28.62], [0.2, 0.73, 28.92], [4.74, 5.54, 28.47], [1.67, 11.99, 28.6], [3.34, 3.64, 27.39], [0.53, 9.71, 28.01], [4.93, 1.61, 27.04], [3.46, 12.86, 27.06], [5.03, 10.96, 26.79]], "relaxed_positions_A": [[1.59, 2.47, 7.6], [3.18, 3.36, 7.37], [0.0, 0.02, 8.93], [1.59, 1.12, 8.97], [1.59, 2.26, 10.58], [0.0, 3.38, 10.56], [0.0, 0.0, 12.15], [1.59, 1.12, 12.15], [1.59, 2.25, 13.74], [0.0, 3.37, 13.74], [3.18, 0.0, 15.33], [1.59, 1.12, 15.33], [1.59, 2.25, 16.92], [3.18, 3.37, 16.92], [0.0, 0.0, 18.51], [1.59, 1.12, 18.51], [1.59, 2.25, 20.09], [6.36, 3.37, 20.09], [0.0, 0.03, 21.65], [1.59, 1.14, 21.68], [1.6, 2.3, 23.31], [6.35, 3.4, 23.27], [0.03, 0.23, 24.58], [1.58, 1.16, 24.82], [1.59, 6.96, 7.6], [3.18, 7.86, 7.37], [0.0, 4.51, 8.93], [1.59, 5.61, 8.97], [1.59, 6.75, 10.58], [0.0, 7.88, 10.56], [0.0, 4.5, 12.15], [1.59, 5.62, 12.15], [1.59, 6.74, 13.74], [0.0, 7.87, 13.74], [3.18, 4.5, 15.33], [1.59, 5.62, 15.33], [1.59, 6.74, 16.92], [3.18, 7.87, 16.92], [0.0, 4.5, 18.51], [1.59, 5.62, 18.51], [1.59, 6.74, 20.09], [6.36, 7.86, 20.08], [6.36, 4.5, 21.66], [1.59, 5.62, 21.66], [1.6, 6.7, 23.3], [6.36, 7.81, 23.24], [6.35, 4.73, 24.66], [1.57, 5.65, 24.88], [1.59, 11.46, 7.6], [3.18, 12.35, 7.37], [0.0, 9.01, 8.93], [1.59, 10.11, 8.97], [1.59, 11.25, 10.58], [0.0, 12.38, 10.56], [0.0, 8.99, 12.15], [1.59, 10.12, 12.15], [1.59, 11.24, 13.74], [0.0, 12.37, 13.74], [3.18, 8.99, 15.33], [1.59, 10.12, 15.33], [1.59, 11.24, 16.92], [3.18, 12.37, 16.92], [0.0, 8.99, 18.51], [1.59, 10.12, 18.51], [1.59, 11.24, 20.1], [6.36, 12.36, 20.09], [6.36, 8.98, 21.65], [1.59, 10.11, 21.67], [1.61, 11.25, 23.29], [6.36, 12.33, 23.26], [0.06, 9.1, 24.62], [1.6, 10.09, 24.85], [4.77, 2.47, 7.6], [0.0, 3.36, 7.37], [3.18, 0.02, 8.93], [4.77, 1.12, 8.97], [4.77, 2.26, 10.58], [3.18, 3.38, 10.56], [3.18, 0.0, 12.15], [4.77, 1.12, 12.15], [4.77, 2.25, 13.74], [3.18, 3.37, 13.74], [6.36, 0.0, 15.33], [4.77, 1.12, 15.33], [4.77, 2.25, 16.92], [6.36, 3.37, 16.92], [3.18, 0.0, 18.51], [4.77, 1.12, 18.51], [4.77, 2.25, 20.1], [3.18, 3.38, 20.1], [3.18, 0.02, 21.69], [4.77, 1.14, 21.7], [4.75, 2.31, 23.31], [3.18, 3.41, 23.33], [3.12, 0.08, 24.83], [4.78, 1.12, 24.82], [4.77, 6.96, 7.6], [0.0, 7.86, 7.37], [3.18, 4.51, 8.93], [4.77, 5.61, 8.97], [4.77, 6.75, 10.58], [3.18, 7.88, 10.56], [3.18, 4.5, 12.15], [4.77, 5.62, 12.15], [4.77, 6.74, 13.74], [3.18, 7.87, 13.74], [6.36, 4.5, 15.33], [4.77, 5.62, 15.33], [4.77, 6.74, 16.92], [6.36, 7.87, 16.92], [3.18, 4.5, 18.51], [4.77, 5.62, 18.51], [4.77, 6.73, 20.1], [3.18, 7.86, 20.08], [3.18, 4.5, 21.71], [4.77, 5.62, 21.69], [4.76, 6.71, 23.33], [3.18, 7.83, 23.25], [3.14, 4.64, 24.91], [4.76, 5.62, 24.94], [4.77, 11.46, 7.6], [0.0, 12.35, 7.37], [3.18, 9.01, 8.93], [4.77, 10.11, 8.97], [4.77, 11.25, 10.58], [3.18, 12.38, 10.56], [3.18, 8.99, 12.15], [4.77, 10.12, 12.15], [4.77, 11.24, 13.74], [3.18, 12.37, 13.74], [6.36, 8.99, 15.33], [4.77, 10.12, 15.33], [4.77, 11.24, 16.92], [6.36, 12.37, 16.92], [3.18, 8.99, 18.51], [4.77, 10.12, 18.51], [4.76, 11.24, 20.09], [3.18, 12.37, 20.1], [3.18, 8.98, 21.65], [4.77, 10.11, 21.67], [4.76, 11.26, 23.26], [3.18, 12.36, 23.27], [3.15, 9.14, 24.62], [4.79, 10.01, 24.79], [1.72, 7.81, 52.57], [6.17, 6.28, 53.13], [1.26, 4.52, 51.79], [6.35, 2.2, 51.72], [3.54, 9.3, 51.6], [1.42, 0.44, 50.47], [4.97, 7.14, 50.98], [3.38, 5.09, 50.31], [0.18, 11.67, 50.59], [4.88, 3.02, 49.69], [1.8, 9.8, 49.65], [3.43, 0.93, 48.93], [0.2, 7.77, 48.95], [5.06, 12.31, 48.41], [1.74, 5.71, 48.3], [0.11, 3.68, 47.68], [3.33, 10.44, 47.63], [1.76, 1.68, 46.99], [4.94, 8.43, 46.99], [0.18, 13.13, 46.31], [3.36, 6.38, 46.31], [1.74, 11.1, 45.65], [4.92, 4.35, 45.65], [3.4, 2.3, 44.99], [0.22, 9.05, 44.99], [4.92, 0.25, 44.32], [1.74, 7.0, 44.32], [3.36, 11.71, 43.67], [0.18, 4.96, 43.67], [4.94, 9.66, 42.99], [1.76, 2.92, 42.99], [0.12, 0.91, 42.32], [3.3, 7.65, 42.32], [1.76, 12.38, 41.65], [4.94, 5.64, 41.65], [0.18, 10.34, 40.97], [3.36, 3.59, 40.97], [1.74, 8.31, 40.31], [4.92, 1.56, 40.31], [3.4, 13.0, 39.65], [0.22, 6.26, 39.65], [4.92, 10.95, 38.98], [1.74, 4.21, 38.98], [3.36, 8.92, 38.33], [0.18, 2.17, 38.33], [4.94, 6.88, 37.64], [1.76, 0.13, 37.64], [0.12, 11.61, 36.98], [3.3, 4.86, 36.98], [1.76, 9.59, 36.31], [4.94, 2.85, 36.31], [0.18, 7.55, 35.63], [3.36, 0.8, 35.63], [1.74, 5.52, 34.97], [4.92, 12.26, 34.97], [3.4, 10.21, 34.31], [0.22, 3.47, 34.31], [4.92, 8.16, 33.64], [1.74, 1.42, 33.64], [3.36, 6.13, 32.99], [0.18, 12.87, 32.99], [4.94, 4.09, 32.3], [1.76, 10.83, 32.3], [0.18, 8.75, 31.71], [3.27, 2.15, 31.57], [1.88, 6.85, 30.82], [4.96, 0.19, 30.97], [0.22, 4.8, 30.19], [3.47, 11.52, 30.51], [1.77, 2.74, 29.46], [4.95, 9.44, 29.78], [3.31, 7.69, 28.63], [0.21, 0.71, 28.91], [4.71, 5.53, 28.51], [1.69, 11.98, 28.62], [3.32, 3.63, 27.39], [0.54, 9.69, 28.02], [4.92, 1.61, 27.04], [3.47, 12.84, 27.06], [5.06, 10.95, 26.78]], "largest_force_eV_per_A": 0.032}, "notes_on_the_results": {"warnings": ["CdSnAs₂'s bare levels, and so the dipole, are those of its partly filled plane, and may be far from a real surface's. So may the line-up, where the crystals hardly bond.", "r²SCAN inverts CdSnAs₂'s bands, at least with spin–orbit coupling, so its shifts are those of its p and s levels at Γ, which were told apart once beforehand. Its edges are less sure for that.", "Alone, the slab of CdSnAs₂ has rearranged, moving an atom of Cd by 1.3 Å, much as in the joined cell. Its bare levels are that slab's, and the work is measured against it."]}, "run_times": ["structure search with the learned potential PET-MAD and D3 (224 atoms): 467 s on 16 vCPUs (AMD EPYC).", "r²SCAN+rVV10 potentials and edges of a bulk crystal in our DFT code, 2 runs (2 to 8 atoms): 6 to 7 s each on 16 vCPUs (AMD EPYC).", "HSE06 band edges of a bulk crystal in our DFT code, 2 runs (2 to 8 atoms): 4 to 13 s each on 16 vCPUs (AMD EPYC).", "r²SCAN+rVV10 relaxation of a slab in our DFT code, 3 runs (80 to 224 atoms): 245 to 1,955 s each on 16 vCPUs (Intel Xeon).", "r²SCAN+rVV10 single point of a slab in our DFT code, 3 runs (80 to 224 atoms): 153 to 764 s each on 16 vCPUs (Intel Xeon)."]}